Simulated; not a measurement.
{"formula": "Ba7Al3N2", "space_group": "P2/m", "property": "Bader charges", "method": {"name": "r²SCAN, with Bader's analysis of the density", "program": "our DFT code", "known_error": "In our tests on over 100 crystals, our DFT code's and VASP's mean charges of an element differed by 0.01 e in the median, and by about 0.3 e at most, in perchlorates, where our DFT code's match a calculation with all the electrons."}, "notes": ["Sites are numbered by element in the order of the structure's list, and are given only where an element's atoms differ by 0.05 e or more.", "A Bader charge is not an oxidation state: in a salt it's usually smaller, and in an alloy it also counts how the atoms share the space.", "Our own script averages the atoms' charges, and gives any maximum of the density on a bond between two like atoms of a non-metal or metalloid to those atoms.", "Electrons between the atoms, as in an electride, count as an atom's unless the density has a maximum there.", "The remaining notes are on the crystal's structure and ground state.", "r²SCAN can give a metal moments that are too large, or that the real one lacks, and can choose the wrong order."], "structure": {"cell": {"a": 5.257, "b": 5.646, "c": 14.014, "beta": 99.55}, "sites": [["Ba", "1a", 0, 0, 0], ["Ba", "2m", 0.1849, 0, 0.4], ["Ba", "2m", 0.4182, 0, 0.813], ["Ba", "2n", 0.0854, 0.5, 0.2215], ["Al", "1e", 0.5, 0.5, 0], ["Al", "2n", 0.3196, 0.5, 0.5641], ["N", "2m", 0.102, 0, 0.2208]], "relaxed_in": "r²SCAN", "starting_structure": "a guess, made by putting other elements into a structure that a learned potential had relaxed, and scaling its cell"}, "values": {"mean_charges_e": {"Ba": 1.13, "Al": -1.41, "N": -1.85}, "charges_of_unlike_sites_e": {"Ba1": 1.12, "Ba2": 1.09, "Ba3": 1.12, "Ba4": 1.19, "Al1": -1.89, "Al2": -1.17}, "mean_basin_volumes_Å3": {"Ba": 31.2, "Al": 50.9, "N": 19.8}}, "ground_state": {"method": "r²SCAN", "program": "our DFT code", "energy_above_hull_meV_per_atom": null, "magnetic_order": "antiferromagnetic"}, "notes_on_the_results": {"notes": ["The remaining notes are on the crystal's structure and ground state.", "The crystal's relaxation began in space group Cmmm with 12 atoms in the primitive cell, and didn't keep that symmetry."]}, "run_times": {"this_property": ["Our DFT code, r²SCAN single point with Bader charges (24 atoms, 120 k-points, spin-polarised): 97 s on 16 vCPUs (Intel Xeon)."]}}